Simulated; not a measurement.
{"property": "nucleation of a metal on a surface: a small cluster, flat against heaped", "metal": "Mo", "atoms": 3, "substrate": "Ru(0001)", "series": ["Mo clusters on Ru(0001), by the number of atoms", "Clusters of 3 atoms on Ru(0001), by the metal", "Clusters of 3 Mo atoms, by the substrate"], "slab": "The slab was cut from the bulk crystal, and its lowest 32 atoms are held. Its cell has 64 atoms.", "method": "Plane-wave PAW DFT in our DFT code, with a dipole correction, a 3×3 k-mesh and 0.15 eV of Gaussian smearing, from which the energies are extrapolated to none. r²SCAN+rVV10 (cutoff 450 eV) chose the structures. RPBE (420 eV) and PBEsol (420 eV) relaxed those again wherever they give a value, with no wider search. Each of these has its own lattice constant, with r²SCAN+rVV10's c/a. In our DFT code each final energy had a search for lower electronic states with collinear spins, which doesn't try every magnetic order. There is no spin–orbit, zero-point or thermal term, and no vibrations were calculated. The free atom is in each method's lowest state, which needn't be the real atom's.", "search": "The learned potentials PET-MAD-S v1.6.0 and PET-OMat-S v1.0.0 (with D3) relaxed 200 random, grown and altered starts, and any that split or came within 4.3 Å of its periodic image was dropped. r²SCAN+rVV10 at 450 eV on a 2×2 k-mesh shifted off Γ began to relax 4 of their low structures, and went on with 1, of which 1 had the full settings. A potential also chose some of the relaxations' steps, but every structure here ends on DFT's own forces (at most 0.06 eV/Å, or 0.08 in the other relaxed methods).", "definitions": "A cluster is heaped if an atom sits on top of others, or stands over 1.2 Å above one and clearly further from the slab, so an upright one counts. Any other is called flat, and can be tilted, puckered or even three-dimensional. Either may be a saddle. One under which a bond of the slab has parted counts apart, as reacted. Reactions, alloying and defects weren't searched for. But for their difference, the energies are of the lower of flat and heaped, and a positive binding is a gain.", "known_errors": "This method missed our own marks against measurements. In r²SCAN+rVV10, dimers' binding on metals had a median error of 47% (0.09 eV; always guessing the measured median gives 34%), too strong in 6 of 14, with the right sign in 10 of 11 changes over 0.1 eV. Lone atoms' binding, nearly all on metals, had a median error of 26% (0.53 eV; always guessing the measured median gives 15%), too strong in 21 of 26, with the right sign in 48 of 62 changes over 0.1 eV. Whether the flat cluster of six is the lower gave the observed wetting in 50 of 59 pairs, and wrongly said 'wets' in 9 and 'does not wet' in 0, while guessing that metals alone are wetted gets 50. No nitride, silica or passivated face was among these. A search of twice the effort from another seed, on 25 random pairs of this sort, ended over 0.1 eV lower for 8 of 129 structures and as much higher for 1 (by at most 1.2 eV, or 11% of that one's binding against free atoms). It found 6 forms that the first hadn't, and missed 3. With a denser mesh (and a metal one layer thicker) or a wider sheet, the binding per atom of 12 clusters of four against free atoms moved by at most 0.09 eV (2%). Heaped less flat moved by at most 0.11 eV (10% of its mean size), but for one case whose new search missed the lowest heap, by 2.0 eV.", "energies_eV": {"binding per atom, against lone adatoms": {"r²SCAN+rVV10": -0.02, "RPBE": 0.0, "PBEsol": 0.05}, "binding of the last atom, against a lone adatom": {"r²SCAN+rVV10": 0.15, "RPBE": 0.19, "PBEsol": 0.3}, "energy per atom over the bulk metal": {"r²SCAN+rVV10": 0.96, "RPBE": 0.85, "PBEsol": 0.97}, "binding per atom, against free atoms": {"r²SCAN+rVV10": 5.03, "RPBE": 4.8, "PBEsol": 6.15}}, "agreement_on_the_sign": {"binding per atom, against lone adatoms": "too close to tell, as a value is within 0.04 eV of zero"}, "forms_not_found": {"heaped": "The potentials' search gave no heaped structure, so DFT tried none."}, "structures_in_r²SCAN+rVV10": {"surface_cell_ang": [[10.79, 0.0], [5.39, 9.34]], "flat": {"shape": "planar", "raised_atoms": 0, "distances_between_neighbours_ang": [2.49, 2.49, 2.49], "each_atom's_nearest_in_the_slab_ang": ["Ru 2.46, Ru 2.46, Ru 2.67", "Ru 2.46, Ru 2.46, Ru 2.66", "Ru 2.46, Ru 2.46, Ru 2.67"], "heights_over_the_clean_slab's_highest_atom_but_H_ang": [2.05, 2.05, 2.05], "largest_move_of_a_slab_atom_but_H_ang": 0.14, "bader_charge_e": 1.08, "atoms'_Hirshfeld_moments_muB": [0.0, 0.0, 0.0], "moment_of_the_cell_muB": 0.0, "work_function_eV": 4.04, "binding_within_the_cluster_lifted_off_and_frozen_eV": 3.15, "binding_of_that_frozen_cluster_to_the_slab_eV": 11.95, "distance_to_its_periodic_image_ang": 8.3, "atoms_from_its_middle_ang": ["Mo 0.00 1.44 0.00", "Mo -1.25 -0.72 0.00", "Mo 1.24 -0.72 0.00"], "nearest_slab_atoms_ang": ["Ru 1.39 0.80 -1.93", "Ru 0.00 -1.60 -1.93", "Ru -1.39 0.80 -1.93", "Ru -2.75 -1.59 -2.03", "Ru 0.00 3.17 -2.03", "Ru 2.75 -1.59 -2.03"]}}, "lone_adatom": {"binding_against_the_free_atom_eV": {"r²SCAN+rVV10": 5.05, "RPBE": 4.79, "PBEsol": 6.11}, "in_r²SCAN+rVV10": {"each_atom's_nearest_in_the_slab_ang": ["Ru 2.33, Ru 2.33, Ru 2.34"], "heights_over_the_clean_slab's_highest_atom_but_H_ang": [1.72], "largest_move_of_a_slab_atom_but_H_ang": 0.14, "bader_charge_e": 0.51, "atoms'_Hirshfeld_moments_muB": [0.0], "moment_of_the_cell_muB": 0.0, "work_function_eV": 4.48}}, "free_atom's_unpaired_electrons": {"r²SCAN+rVV10": 6.0, "RPBE": 6.0, "PBEsol": 6.0, "r²SCAN+rVV10 in VASP": 6.0}, "bulk_metal_cohesive_energy_eV": {"r²SCAN+rVV10": 5.99, "RPBE": 5.65, "PBEsol": 7.12}, "clean_slab_in_r²SCAN+rVV10": {"work_function_eV": 5.15}, "other_runs": "Those of the lone adatom, the clean slab and the other references are in this pair's record of two atoms, and each smaller cluster's in its own.", "run_times": ["search for a cluster's structures on the learned potential PET-MAD-S v1.6.0 (67 atoms): 263 s on 8 vCPUs (Intel Xeon).", "search for a cluster's structures on the learned potential PET-OMat-S v1.0.0 (67 atoms): 211 s on 8 vCPUs (AMD EPYC).", "r²SCAN+rVV10 points of a first look at a cluster (first steps chosen on PET-MAD-S v1.6.0, corrected to them), in our DFT code, 2 runs (67 atoms): 184 to 392 s each on 8 vCPUs (AMD EPYC).", "r²SCAN+rVV10 points of a first look at a cluster (first steps chosen on PET-OMat-S v1.0.0, corrected to them), in our DFT code, 2 runs (67 atoms): 252 to 253 s each on 8 vCPUs (AMD EPYC).", "r²SCAN+rVV10 points that relax a cluster, with the search for lower states (first steps chosen on PET-MAD-S v1.6.0, corrected to them), in our DFT code (67 atoms): 777 s on 16 vCPUs (AMD EPYC).", "RPBE points that relax a cluster, with the search for lower states (first steps chosen on PET-MAD-S v1.6.0, corrected to them), in our DFT code (67 atoms): 205 s on 16 vCPUs (AMD EPYC).", "PBEsol points that relax a cluster, with the search for lower states (first steps chosen on PET-MAD-S v1.6.0, corrected to them), in our DFT code (67 atoms): 228 s on 16 vCPUs (AMD EPYC).", "r²SCAN+rVV10 single points of a cluster lifted off its slab, with the search for lower states, in our DFT code (3 atoms): 164 s on 8 vCPUs (AMD EPYC)."]}